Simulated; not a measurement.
{"formula": "CuPSe", "space_group": "Pnma", "property": "plasma frequency and Fermi velocity", "method": {"name": "r²SCAN", "program": "The DFT code and BoltzTraP2 26.3.1", "known_error": "In our tests on 28 metals, its plasma frequencies missed the measured ones by 13% in the median and were mostly too high, most of all in the magnets Fe and FeSn, at 1.7 and 2.6 times the measured."}, "notes": ["BoltzTraP2 interpolated the bands from 2700 irreducible k-points. The sums over the Fermi surface are at 300 K, without spin–orbit coupling. The plasma frequency is Drude's, unscreened. All electrons are taken to have one mean free path λ, which isn't calculated. Correlations that make electrons heavier are left out.", "The remaining notes are on the crystal's structure and ground state.", "r²SCAN puts Cu's and Ag's filled d levels too high, so such a compound's gap is typically 0.6 to 1.1 eV too narrow, and can close."], "caution": "Some of these results are doubtful; see the notes after them.", "values": {"plasma_frequency_eV": 1.51, "rms_fermi_velocity_1e5_m_per_s": 3.13, "resistivity_times_mean_free_path_1e-16_ohm_m2": 74.2, "lowest_plasma_frequency_eV": 1.16, "highest_plasma_frequency_eV": 2.02, "resistivity_times_mean_free_path_along_best_axis_1e-16_ohm_m2": 46.7, "resistivity_times_mean_free_path_along_worst_axis_1e-16_ohm_m2": 108}, "structure": {"cell": {"a": 11.522, "b": 3.723, "c": 5.409}, "sites": [["Cu", "4c", 0.1551, 0.25, 0.1081], ["P", "4c", 0.0109, 0.25, 0.3727], ["Se", "4c", 0.336, 0.25, 0.3277]], "relaxed_in": "r²SCAN", "starting_structure": "a guess, made by putting other elements into another crystal's structure, and relaxing or resizing it with learned potentials"}, "ground_state": {"method": "r²SCAN", "program": "dft", "energy_above_hull_meV_per_atom": 6, "magnetic_order": "none"}, "notes_on_the_results": {"notes": ["The plasma frequency is 2.02 eV along b, 1.18 along c and 1.16 along a, with a root mean square of 1.51.", "The resistivity times λ is 46.7 × 10⁻¹⁶ Ω m² along b, 103 along c and 108 along a, with a harmonic mean of 74.2.", "A check of the slopes at some points suggests that the interpolation makes the plasma frequency about 5% too low."]}, "run_times": {"this_property": ["r²SCAN single point with band energies, 11 runs (12 atoms, 216 k-points): from 8 s (bands at 70 k-points) to 48 s (bands at 900 k-points) on 16 vCPUs, summing to 5.0 min.", "BoltzTraP2, band interpolation and Boltzmann transport, 5 runs (12 atoms, 6 bands): from 3 s (70 irreducible k-points) to 38 s (2,700 irreducible k-points) on 4 vCPUs (Intel Xeon), summing to 53 s.", "Together these used 83 vCPU-minutes."]}}